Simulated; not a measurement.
{"material": "F-43m InSb(100) on C2/c Y₂SiO₅(10-1)", "family": "junctions of semiconductors and insulators", "design": {"substrate": "Y2SiO5", "film": "InSb", "fit": 1}, "method": "One abrupt interface between two stoichiometric slabs in vacuum, at 0 K, with the film strained to the substrate. Indices are on the axes of each space group's standard setting. Each crystal was relaxed beforehand in r²SCAN+rVV10 in VASP. The learned potential PET-MAD ranked its faces and endings, and with D3 chose the arrangement, and but for magnetic metals and some other magnets set the film's thinning and inner displacements and each slab's far face, which DFT holds as they are. r²SCAN+rVV10 in our DFT code (PAW, 480 eV, dipole correction) relaxed up to 6 Å on each side of the interface, and the same atoms of each slab alone, for up to three pairs of endings. The values are those of the pair with the highest work of separation less the cost of its two cuts, which is the potential's less what the bare slabs gain in DFT. Band edges are those of the unstrained bulk crystals in HSE06, plus any spin–orbit shift from r²SCAN in VASP, lined up by the atoms' potentials in each slab's middle, and followed to the interface along any field there.", "check_against_measurements": {"summary": "The valence offsets were compared with published measurements on 103 pairs, whatever face was measured, and the conduction offsets on 40, many of them derived from measured gaps. They were 0.91 and 0.93 eV off (root mean square). Half of the valence offsets were within 0.38 eV, but 19 missed by over 1 eV, and the worst by 3.9 eV. Sorted afterwards, those with a face that is said to be made neutral by a partly filled plane, or with a warning of a field, did no better than predicting no change, and those with a gap of over 6 eV were about 1.2 eV off. The work and the dipole are unchecked. About a fifth of the library was added after this comparison: most of its magnets, ordered alloys and semimetals, every crystal of over 24 atoms, and those with Pr, Nd or a noble gas.", "properties": {"valence offset": {"bar": "missed, with a mean error in a change of 0.92 eV, against a bar of 0.35 and 1.76 for predicting no change", "least_change_taken_as_resolved": "0.95 eV"}, "conduction offset": {"bar": "missed, with a mean error in a change of 0.70 eV, against a bar of 0.35 and 1.42 for predicting no change", "least_change_taken_as_resolved": "0.95 eV"}}}, "known_limit": "Our DFT code often warns that a k-mesh, which is shifted off Γ, lacks the crystal's symmetry. For 107 bulk crystals with that warning, the HSE06 gaps were within 0.1 eV of VASP's. Its effect on the slabs is untested.", "warnings": ["Only those faces of Y₂SiO₅ that have small cells were tried, so it may have one of lower energy.", "Nothing tests how far the two crystals would react in time, or whether this interface could be grown. Other faces, endings or oxygen contents can give very different values."], "caution": "Some of these results are doubtful; see the notes after them.", "substrate": {"formula": "Y2SiO5", "space_group": "C2/c", "lattice_lengths_A": [14.412, 6.704, 10.377], "face": "(10-1)", "cells_in_the_ending": 1, "outer_planes_before_relaxing": "O₄, Y₂ at 0.4 Å, Si₂O₂ at 1.0 Å, Y₂O₂ at 1.7 Å", "on_the_relaxed_bare_face": "each element's outermost atom lies at a depth of 0.0 Å for O, 0.7 Å for Y and 0.8 Å for Si", "hse06_gap_eV": 6.56, "r2scan_rvv10_gap_without_spin_orbit_coupling_eV": 5.42, "spin_orbit_coupling_included": true, "bare_ionisation_energy_eV": 8.18, "bare_electron_affinity_eV": 1.62}, "film": {"formula": "InSb", "space_group": "F-43m", "lattice_lengths_A": [6.528, 6.528, 6.528], "face": "(100)", "cells_in_the_ending": 2, "outer_planes_before_relaxing": "In, Sb₂ at 1.6 Å", "on_the_relaxed_bare_face": "each element's outermost atom lies at a depth of 0.0 Å for In and 0.1 Å for Sb", "note": "The lattice lengths are the unstrained crystal's, and the bare levels the strained film's.", "hse06_gap_eV": 0.09, "r2scan_rvv10_gap_without_spin_orbit_coupling_eV": 0.09, "spin_orbit_coupling_included": true, "bare_ionisation_energy_eV": 4.35, "bare_electron_affinity_eV": 4.26}, "fit": "4 cells of InSb(100) on 1 of Y₂SiO₅(10-1), with [010] along [010], in 83.7 Å² and 184 atoms; the film is strained by +2.7% and −4.3% in the plane and +1.1% along its normal", "values": {"valence_offset_eV": 4.1, "conduction_offset_eV": -2.37, "work_of_separation_J_per_m2": 0.62, "shortest_distance_across_A": 2.24, "interface_dipole_eV": 0.27, "alignment": "straddling (type I), with the lower conduction edge in InSb and the higher valence edge in InSb"}, "standard_errors": {}, "definitions": {"valence_offset_eV": "The film's valence edge less the substrate's.", "conduction_offset_eV": "The film's conduction edge less the substrate's.", "work_of_separation_J_per_m2": "The energy to part the interface into two relaxed slabs, with the film still strained.", "shortest_distance_across_A": "The shortest distance between an atom of the substrate and one of the film.", "interface_dipole_eV": "How far joining raises the film's levels against the substrate's, from where a common vacuum level puts them."}, "search": ["the learned potential PET-MAD, with D3's dispersion, relaxed 32 placings of 4 pairs of endings, and has a work of separation of 0.67 J/m² for this one", "Y₂SiO₅ ends, before relaxing and in one cell of its face, in O₄, Y₂ at 0.4 Å, Si₂O₂ at 1.0 Å, Y₂O₂ at 1.7 Å", "InSb(100) is made neutral by a partly filled outer plane, and ends, before relaxing and in 2 cells of its face, in In, Sb₂ at 1.6 Å"], "other_endings": ["in the same DFT with Y₂SiO₅ ending in O₂, Y₂O₂ at 0.4 Å, Si₂O₂ at 1.2 Å, Y₂O₂ at 1.8 Å, which ranks 0.09 J/m² behind: valence offset +3.85 eV, conduction offset −2.62 eV, dipole +1.03 eV and work of separation 0.66 J/m², with a bare ionisation energy of 7.17 eV for Y₂SiO₅ and In–O nearest across (its joined cell's furthest atom, of In, moved 1.44 Å; less sure, for a rearranged joined cell and a rearranged bare slab)", "in the same DFT with Y₂SiO₅ ending in O₂, Y₂O₂ at 0.4 Å, Si₂O₂ at 1.2 Å, Y₂O₂ at 1.8 Å and InSb ending in Sb, In₂ at 1.6 Å, which ranks 0.37 J/m² behind: valence offset +3.60 eV, conduction offset −2.87 eV, dipole +0.98 eV and work of separation 0.68 J/m², with a bare ionisation energy of 7.17 eV for Y₂SiO₅, a bare ionisation energy of 4.55 eV for InSb and Sb–O nearest across (its joined cell's furthest atom, of In, moved 1.26 Å; less sure, for a rearranged joined cell and a rearranged bare slab)"], "bonding": "shortest distance across 2.24 Å (In–O, the film's atom first); contacts within 1.17 times their covalent radii and 0.7 Å of both atoms' shortest: In–O 3.6 per nm² at 2.24–2.32 Å, Sb–Y 3.6 per nm² at 3.11–3.53 Å", "structure": {"cell_A": [[6.704, 0.0, 0.0], [0.0, 12.488, 0.0], [0.0, 0.0, 56.0]], "symbols": "O O O O Y Y O O Si Si Y Y O O O O O O O O Y Y Si Si O O Y Y O O O O O O O O Y Y O O Si Si Y Y O O O O O O O O Y Y Si Si O O Y Y O O O O O O O O Y Y O O Si Si Y Y O O O O O O O O Y Y Si Si O O Y Y O O O O O O O O Y Y O O Si Si Y Y O O O O O O O O Y Y Si Si O O Y Y O O O O In Sb Sb In In Sb Sb In In Sb Sb In In Sb Sb In In Sb Sb In In Sb Sb In In Sb Sb In In Sb Sb In In Sb Sb In In Sb Sb In In Sb Sb In In Sb Sb In In Sb Sb In In Sb Sb In", "substrate_atoms": 128, "positions_from_the_learned_potential_A": [[1.58, 6.9, 7.41], [1.78, 0.65, 7.41], [0.39, 9.42, 7.25], [2.98, 3.18, 7.27], [1.71, 4.81, 7.97], [1.65, 11.05, 7.97], [3.74, 10.59, 8.2], [6.33, 4.35, 8.2], [0.77, 8.1, 8.11], [2.59, 1.86, 8.12], [5.97, 2.32, 8.92], [4.08, 8.55, 8.92], [1.82, 8.75, 9.24], [1.52, 2.51, 9.24], [3.91, 1.32, 8.96], [6.14, 7.56, 8.94], [6.33, 0.09, 9.6], [3.73, 6.33, 9.6], [1.38, 5.3, 10.18], [1.97, 11.54, 10.18], [4.23, 11.78, 10.01], [5.83, 5.54, 10.01], [2.75, 5.92, 10.84], [0.6, 12.17, 10.84], [5.97, 3.35, 10.8], [4.09, 9.59, 10.8], [1.71, 9.34, 11.37], [1.65, 3.1, 11.37], [3.37, 4.61, 11.58], [6.68, 10.86, 11.57], [2.44, 7.16, 11.81], [0.92, 0.92, 11.81], [4.31, 12.09, 12.33], [5.74, 5.85, 12.33], [3.34, 2.12, 12.62], [0.01, 8.36, 12.62], [4.99, 9.9, 12.81], [5.06, 3.65, 12.81], [0.65, 3.32, 13.29], [2.7, 9.57, 13.29], [3.96, 0.81, 13.36], [6.09, 7.05, 13.36], [2.5, 7.41, 14.03], [0.85, 1.17, 14.03], [5.29, 1.43, 14.1], [4.77, 7.67, 14.1], [0.44, 6.56, 14.5], [2.91, 0.32, 14.5], [2.91, 5.28, 14.7], [0.44, 11.52, 14.7], [4.77, 10.41, 15.11], [5.29, 4.16, 15.11], [0.85, 4.43, 15.18], [2.5, 10.67, 15.18], [6.09, 11.03, 15.85], [3.96, 4.79, 15.85], [2.7, 8.52, 15.92], [0.65, 2.27, 15.92], [5.06, 1.94, 16.4], [4.99, 8.19, 16.4], [0.01, 9.72, 16.59], [3.34, 3.47, 16.59], [5.72, 12.25, 16.84], [4.33, 6.0, 16.84], [0.98, 4.72, 17.43], [2.37, 10.96, 17.43], [6.7, 7.25, 17.68], [3.36, 1.0, 17.68], [1.64, 2.53, 17.87], [1.71, 8.78, 17.87], [4.0, 8.45, 18.35], [6.06, 2.2, 18.35], [0.61, 5.93, 18.42], [2.74, 12.18, 18.42], [5.86, 0.05, 19.1], [4.2, 6.29, 19.1], [1.94, 6.56, 19.17], [1.41, 0.31, 19.17], [3.79, 11.69, 19.57], [6.27, 5.44, 19.57], [6.27, 10.4, 19.77], [3.79, 4.16, 19.77], [1.41, 3.05, 20.17], [1.94, 9.29, 20.17], [4.2, 9.55, 20.25], [5.86, 3.31, 20.25], [2.74, 3.67, 20.92], [0.61, 9.91, 20.92], [6.06, 1.16, 20.99], [4.0, 7.4, 20.99], [1.71, 7.07, 21.47], [1.64, 0.82, 21.47], [3.37, 2.35, 21.64], [6.68, 8.59, 21.64], [2.37, 4.88, 21.92], [0.97, 11.13, 21.91], [4.23, 9.77, 22.51], [5.75, 3.58, 22.51], [3.26, 12.33, 22.79], [0.1, 6.09, 22.88], [4.98, 7.62, 22.94], [5.07, 1.4, 22.9], [0.72, 1.13, 23.49], [2.67, 7.37, 23.49], [3.96, 11.03, 23.46], [6.06, 4.78, 23.54], [2.33, 5.2, 24.15], [0.94, 11.45, 24.15], [5.35, 11.69, 24.02], [4.68, 5.47, 24.12], [0.3, 4.3, 24.79], [3.08, 10.65, 24.8], [2.87, 3.14, 24.72], [0.45, 9.36, 24.69], [4.79, 8.13, 25.25], [5.25, 1.81, 25.15], [0.92, 2.06, 25.45], [2.44, 8.39, 25.4], [6.14, 8.84, 25.87], [3.95, 2.57, 25.82], [2.74, 6.28, 26.18], [0.4, 12.43, 26.08], [4.78, 12.16, 26.18], [4.86, 5.87, 26.35], [0.36, 7.57, 26.39], [3.09, 1.26, 26.35], [5.72, 10.11, 26.79], [4.55, 3.79, 26.67], [0.59, 2.1, 48.75], [5.34, 6.49, 48.75], [2.53, 3.96, 48.75], [3.93, 8.34, 47.05], [0.57, 5.22, 47.02], [2.25, 6.8, 45.36], [5.6, 3.64, 45.36], [0.57, 2.09, 43.73], [3.92, 5.21, 43.73], [5.6, 6.77, 42.08], [2.25, 3.65, 42.08], [3.92, 8.34, 40.43], [0.57, 5.21, 40.43], [2.25, 6.77, 38.78], [5.6, 3.65, 38.78], [0.57, 8.34, 37.13], [3.92, 5.21, 37.13], [5.6, 6.77, 35.48], [2.25, 3.65, 35.48], [3.92, 8.34, 33.83], [0.57, 5.21, 33.83], [2.28, 6.74, 32.21], [5.6, 3.66, 32.24], [0.72, 8.45, 30.58], [3.96, 5.17, 30.53], [5.41, 7.11, 29.11], [2.39, 3.57, 28.75], [1.23, 6.05, 27.94], [0.59, 8.35, 48.75], [5.34, 0.25, 48.75], [2.53, 10.21, 48.75], [3.93, 2.09, 47.05], [0.57, 11.46, 47.02], [2.25, 0.55, 45.36], [5.6, 9.88, 45.36], [0.57, 8.34, 43.73], [3.92, 11.46, 43.73], [5.6, 0.53, 42.08], [2.25, 9.9, 42.08], [3.92, 2.09, 40.43], [0.57, 11.46, 40.43], [2.25, 0.53, 38.78], [5.6, 9.9, 38.78], [0.57, 2.09, 37.13], [3.92, 11.46, 37.13], [5.6, 0.53, 35.48], [2.25, 9.9, 35.48], [3.92, 2.09, 33.83], [0.57, 11.46, 33.83], [2.25, 0.51, 32.16], [5.62, 9.91, 32.2], [0.65, 2.24, 30.56], [3.95, 11.44, 30.5], [5.45, 0.81, 29.02], [2.59, 9.59, 28.66], [0.55, 11.38, 28.02]], "relaxed_positions_A": [[1.58, 6.9, 7.41], [1.78, 0.65, 7.41], [0.39, 9.42, 7.25], [2.98, 3.18, 7.27], [1.71, 4.81, 7.97], [1.65, 11.05, 7.97], [3.74, 10.59, 8.2], [6.33, 4.35, 8.2], [0.77, 8.1, 8.11], [2.59, 1.86, 8.12], [5.97, 2.32, 8.92], [4.08, 8.55, 8.92], [1.82, 8.75, 9.24], [1.52, 2.51, 9.24], [3.91, 1.32, 8.96], [6.14, 7.56, 8.94], [6.33, 0.09, 9.6], [3.73, 6.33, 9.6], [1.38, 5.3, 10.18], [1.97, 11.54, 10.18], [4.23, 11.78, 10.01], [5.83, 5.54, 10.01], [2.75, 5.92, 10.84], [0.6, 12.17, 10.84], [5.97, 3.35, 10.8], [4.09, 9.59, 10.8], [1.71, 9.34, 11.37], [1.65, 3.1, 11.37], [3.37, 4.61, 11.58], [6.68, 10.86, 11.57], [2.44, 7.16, 11.81], [0.92, 0.92, 11.81], [4.31, 12.09, 12.33], [5.74, 5.85, 12.33], [3.34, 2.12, 12.62], [0.01, 8.36, 12.62], [4.99, 9.9, 12.81], [5.06, 3.65, 12.81], [0.65, 3.32, 13.29], [2.7, 9.57, 13.29], [3.96, 0.81, 13.36], [6.09, 7.05, 13.36], [2.5, 7.41, 14.03], [0.85, 1.17, 14.03], [5.29, 1.43, 14.1], [4.77, 7.67, 14.1], [0.44, 6.56, 14.5], [2.91, 0.32, 14.5], [2.91, 5.28, 14.7], [0.44, 11.52, 14.7], [4.77, 10.41, 15.11], [5.29, 4.16, 15.11], [0.85, 4.43, 15.18], [2.5, 10.67, 15.18], [6.09, 11.03, 15.85], [3.96, 4.79, 15.85], [2.7, 8.52, 15.92], [0.65, 2.27, 15.92], [5.06, 1.94, 16.4], [4.99, 8.19, 16.4], [0.01, 9.72, 16.59], [3.34, 3.47, 16.59], [5.72, 12.25, 16.84], [4.33, 6.0, 16.84], [0.98, 4.72, 17.43], [2.37, 10.96, 17.43], [6.7, 7.25, 17.68], [3.36, 1.0, 17.68], [1.64, 2.53, 17.87], [1.71, 8.78, 17.87], [4.0, 8.45, 18.35], [6.06, 2.2, 18.35], [0.61, 5.93, 18.42], [2.74, 12.18, 18.42], [5.86, 0.05, 19.1], [4.2, 6.29, 19.1], [1.94, 6.56, 19.17], [1.41, 0.31, 19.17], [3.79, 11.69, 19.57], [6.27, 5.44, 19.57], [6.27, 10.4, 19.77], [3.79, 4.16, 19.77], [1.41, 3.05, 20.17], [1.94, 9.29, 20.17], [4.2, 9.55, 20.25], [5.86, 3.31, 20.25], [2.74, 3.67, 20.92], [0.61, 9.91, 20.92], [6.06, 1.16, 20.99], [4.0, 7.4, 20.99], [1.71, 7.07, 21.47], [1.64, 0.82, 21.47], [3.38, 2.34, 21.62], [6.67, 8.59, 21.64], [2.38, 4.89, 21.91], [0.97, 11.13, 21.91], [4.23, 9.79, 22.5], [5.76, 3.59, 22.49], [3.27, 12.34, 22.77], [0.1, 6.1, 22.85], [4.98, 7.63, 22.94], [5.07, 1.41, 22.91], [0.72, 1.14, 23.48], [2.67, 7.38, 23.46], [3.97, 11.04, 23.45], [6.07, 4.79, 23.51], [2.36, 5.21, 24.17], [0.94, 11.47, 24.17], [5.36, 11.7, 24.01], [4.7, 5.48, 24.09], [0.32, 4.3, 24.75], [3.08, 10.67, 24.79], [2.9, 3.14, 24.7], [0.47, 9.37, 24.7], [4.8, 8.15, 25.23], [5.26, 1.81, 25.14], [0.93, 2.08, 25.44], [2.45, 8.38, 25.4], [6.14, 8.85, 25.88], [3.96, 2.59, 25.82], [2.8, 6.3, 26.11], [0.41, 12.45, 26.08], [4.77, 12.18, 26.18], [4.89, 5.89, 26.34], [0.34, 7.58, 26.42], [3.1, 1.27, 26.34], [5.71, 10.12, 26.79], [4.57, 3.81, 26.66], [0.51, 2.11, 48.81], [5.26, 6.49, 48.81], [2.45, 3.96, 48.8], [3.85, 8.34, 47.11], [0.49, 5.22, 47.08], [2.17, 6.8, 45.42], [5.53, 3.64, 45.42], [0.49, 2.09, 43.78], [3.84, 5.22, 43.78], [5.52, 6.78, 42.13], [2.17, 3.66, 42.13], [3.84, 8.34, 40.49], [0.49, 5.22, 40.49], [2.17, 6.78, 38.84], [5.52, 3.66, 38.84], [0.49, 8.34, 37.19], [3.84, 5.22, 37.19], [5.52, 6.78, 35.54], [2.17, 3.66, 35.54], [3.84, 8.34, 33.89], [0.49, 5.22, 33.89], [2.21, 6.72, 32.24], [5.52, 3.64, 32.28], [0.62, 8.44, 30.66], [3.9, 5.15, 30.56], [5.23, 7.18, 29.15], [2.2, 3.69, 28.72], [1.08, 6.23, 28.15], [0.51, 8.35, 48.81], [5.26, 0.25, 48.81], [2.45, 10.21, 48.8], [3.85, 2.1, 47.11], [0.49, 11.46, 47.08], [2.17, 0.56, 45.42], [5.53, 9.88, 45.42], [0.49, 8.34, 43.78], [3.84, 11.46, 43.78], [5.52, 0.53, 42.13], [2.17, 9.9, 42.13], [3.84, 2.09, 40.49], [0.49, 11.46, 40.49], [2.17, 0.53, 38.84], [5.52, 9.9, 38.84], [0.49, 2.09, 37.19], [3.84, 11.46, 37.19], [5.52, 0.53, 35.54], [2.17, 9.9, 35.54], [3.84, 2.09, 33.89], [0.49, 11.46, 33.89], [2.16, 0.52, 32.19], [5.54, 9.92, 32.26], [0.58, 2.28, 30.59], [3.88, 11.43, 30.54], [5.4, 0.78, 29.04], [2.5, 9.56, 28.72], [0.5, 11.37, 28.03]], "largest_force_eV_per_A": 0.056}, "notes_on_the_results": {"warnings": ["InSb's bare levels, and so the dipole, are those of its partly filled plane, and may be far from a real surface's. So may the line-up, where the crystals hardly bond.", "r²SCAN inverts InSb's bands, at least with spin–orbit coupling, so its shifts are those of its p and s levels at Γ, which were told apart once beforehand. Its edges are less sure for that.", "The joined cell has rearranged, moving an atom of In in InSb by 1.5 Å, and another search could end elsewhere.", "Alone, the slab of InSb has rearranged, moving an atom of In by 1.4 Å. Its bare levels are that slab's, and the work is measured against it."]}, "run_times": ["structure search with the learned potential PET-MAD and D3 (184 atoms): 567 s on 16 vCPUs (AMD EPYC).", "r²SCAN+rVV10 potentials and edges of a bulk crystal in our DFT code, 2 runs (2 to 32 atoms): 5 to 22 s each on 16 vCPUs (AMD EPYC, Intel Xeon).", "HSE06 band edges of a bulk crystal in our DFT code (32 atoms): 7 s on 60 vCPUs (AMD EPYC).", "HSE06 band edges of a bulk crystal in our DFT code (2 atoms): 6 s on 16 vCPUs (AMD EPYC).", "r²SCAN+rVV10 relaxation of a slab in our DFT code, 7 runs (56 to 184 atoms): 150 to 1,405 s each on 16 vCPUs (AMD EPYC, Intel Xeon).", "r²SCAN+rVV10 single point of a slab in our DFT code, 7 runs (56 to 184 atoms): 51 to 1,039 s each on 16 vCPUs (AMD EPYC, Intel Xeon)."]}